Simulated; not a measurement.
{"formula": "Fr2Pd3Te4", "space_group": "Fmmm", "property": "Bader charges", "method": {"name": "r²SCAN+rVV10, with Bader's analysis of the density", "program": "our DFT code", "known_error": "In our tests on over 100 crystals, our DFT code's and VASP's mean charges of an element differed by 0.01 e in the median, and by about 0.3 e at most, in perchlorates, where our DFT code's match a calculation with all the electrons."}, "notes": ["A Bader charge is not an oxidation state: in a salt it's usually smaller, and in an alloy it also counts how the atoms share the space.", "Our own script averages the atoms' charges, and gives any maximum of the density on a bond between two like atoms of a non-metal or metalloid to those atoms.", "The values leave out spin–orbit coupling.", "The remaining notes are on the crystal's structure and ground state.", "Nearly all the compounds of Fr from which the hull is built are copies of like elements' compounds, so a missing competing phase is likelier than usual.", "Without spin–orbit coupling, a narrow gap in r²SCAN+rVV10 of a compound of Sb, Te, Hg or Tl can be too wide as well as too narrow."], "values": {"mean_charges_e": {"Fr": 0.77, "Pd": -0.2, "Te": -0.24}, "mean_basin_volumes_Å3": {"Fr": 42.0, "Pd": 22.5, "Te": 37.8}}, "structure": {"cell": {"a": 6.916, "b": 11.971, "c": 14.639}, "sites": [["Fr", "8i", 0, 0, 0.3548], ["Pd", "4a", 0, 0, 0], ["Pd", "8e", 0.25, 0.25, 0], ["Te", "16m", 0, 0.167, 0.1175]], "relaxed_in": "r²SCAN+rVV10", "starting_structure": "a guess, made by putting other elements into another crystal's structure, with its cell estimated from like compounds, by learned potentials and a fit to DFT's volumes"}, "ground_state": {"method": "r²SCAN+rVV10", "program": "our DFT code", "energy_above_hull_meV_per_atom": 0, "magnetic_order": "none"}, "run_times": {"this_property": ["Our DFT code, r²SCAN+rVV10 single point with Bader charges (9 atoms, 135 k-points): 55 s on 4 vCPUs (Intel Xeon)."]}}